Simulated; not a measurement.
{"series": "Adsorption of Ru(dmbd)(CO)3 on H-ended (100) faces", "what_changes": "the semiconductor", "about": "These values are gathered from the members' own records, and the series may have further members that aren't given here. A pair of members is compared in the methods that have both. The methods disagree on it if two put it in opposite orders, each by more than any stated margin, and it's otherwise too close to tell if one is within that margin. Signs are counted likewise. A percentage is null where the mean size is within the margin. Agreement between methods doesn't show that they're right.", "quantities": [{"quantity": "adsorption energy, in eV", "methods_and_checks": ["Plane-wave PAW DFT, with one adsorbate in a periodic slab's cell. A learned potential proposed the poses, r²SCAN+rVV10 relaxed the best, and the other functionals took its lowest structure, which they relaxed again on metals and left as it was elsewhere, so another form may be lower in them. Each value is for the lowest structure found in which the adsorbate stays whole, counted from the clean slab and the free adsorbate, and is negative for binding. A member that reacted in every start, or in effect in its lowest structure, is missing. Reactions weren't searched for and no barrier was calculated, so a member with no remark on a lower product may be only metastable too. Members can also differ in their cell, as each one's coverage shows, and unlike surfaces in their slab's thickness and in how fully they're ended."], "members": [{"member": "diamond(100)-(2×1), with one H on each dimer atom", "note": "1.0 per nm²; no bond to the surface; its class is unchecked against measurements", "r²SCAN+rVV10": -0.56, "rev-vdW-DF2": -0.47, "RPBE-D3": -0.52, "HSE06-D3": -0.58, "ωB97M-V": -0.65}, {"member": "Si(100)-(2×1), with one H on each dimer atom", "note": "0.8 per nm²; no bond to the surface; its class is unchecked against measurements", "r²SCAN+rVV10": -0.55, "rev-vdW-DF2": -0.52, "RPBE-D3": -0.5, "HSE06-D3": -0.68, "ωB97M-V": -0.68}, {"member": "Si₀.₅Ge₀.₅(100)-(2×1), with one H on each dimer atom", "note": "0.8 per nm²; no bond to the surface; its class is unchecked against measurements", "r²SCAN+rVV10": -0.58, "rev-vdW-DF2": -0.52, "RPBE-D3": -0.53, "HSE06-D3": -0.71, "ωB97M-V": -0.7}], "agreement": {"margin": 0.05, "all methods": {"on_each_member's_sign": {"agree": 3, "disagree": 0}, "on_each_pair's_order": {"agree": 0, "disagree": 0, "too_close_to_tell": 3}}, "rev-vdW-DF2 against r²SCAN+rVV10": {"on_each_member's_sign": {"agree": 3, "disagree": 0}, "on_each_pair's_order": {"agree": 0, "disagree": 0, "too_close_to_tell": 3}, "mean_difference": 0.06, "mean_absolute_difference_as_percent_of_the_mean_size": 10.7, "mean_absolute_difference_in_changes_between_members_as_percent_of_their_mean_size": null}, "RPBE-D3 against r²SCAN+rVV10": {"on_each_member's_sign": {"agree": 3, "disagree": 0}, "on_each_pair's_order": {"agree": 0, "disagree": 0, "too_close_to_tell": 3}, "mean_difference": 0.0467, "mean_absolute_difference_as_percent_of_the_mean_size": 8.3, "mean_absolute_difference_in_changes_between_members_as_percent_of_their_mean_size": null}, "HSE06-D3 against r²SCAN+rVV10": {"on_each_member's_sign": {"agree": 3, "disagree": 0}, "on_each_pair's_order": {"agree": 0, "disagree": 0, "too_close_to_tell": 3}, "mean_difference": -0.0933, "mean_absolute_difference_as_percent_of_the_mean_size": 16.6, "mean_absolute_difference_in_changes_between_members_as_percent_of_their_mean_size": null}, "ωB97M-V against r²SCAN+rVV10": {"on_each_member's_sign": {"agree": 3, "disagree": 0}, "on_each_pair's_order": {"agree": 0, "disagree": 0, "too_close_to_tell": 3}, "mean_difference": -0.113, "mean_absolute_difference_as_percent_of_the_mean_size": 20.1, "mean_absolute_difference_in_changes_between_members_as_percent_of_their_mean_size": null}}}]}